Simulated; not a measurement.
{"material": "F-43m BN(110) on Ia-3 Y₂O₃(110)", "family": "junctions of semiconductors and insulators", "design": {"substrate": "Y2O3", "film": "BN F-43m", "fit": 1}, "method": "One abrupt interface between two stoichiometric slabs in vacuum, at 0 K, with the film strained to the substrate. Indices are on the axes of each space group's standard setting. Each crystal was relaxed beforehand in r²SCAN+rVV10 in VASP. The learned potential PET-MAD ranked its faces and endings, and with D3 chose the arrangement, and but for magnetic metals and some other magnets set the film's thinning and inner displacements and each slab's far face, which DFT holds as they are. r²SCAN+rVV10 in our DFT code (PAW, 480 eV, dipole correction) relaxed up to 6 Å on each side of the interface, and the same atoms of each slab alone, for up to three pairs of endings. The values are those of the pair with the highest work of separation less the cost of its two cuts, which is the potential's less what the bare slabs gain in DFT. Band edges are those of the unstrained bulk crystals in HSE06, plus any spin–orbit shift from r²SCAN in VASP, lined up by the atoms' potentials in each slab's middle, and followed to the interface along any field there.", "check_against_measurements": {"summary": "The valence offsets were compared with published measurements on 103 pairs, whatever face was measured, and the conduction offsets on 40, many of them derived from measured gaps. They were 0.91 and 0.93 eV off (root mean square). Half of the valence offsets were within 0.38 eV, but 19 missed by over 1 eV, and the worst by 3.9 eV. Sorted afterwards, those with a face that is said to be made neutral by a partly filled plane, or with a warning of a field, did no better than predicting no change, and those with a gap of over 6 eV were about 1.2 eV off. The work and the dipole are unchecked. About a fifth of the library was added after this comparison: most of its magnets, ordered alloys and semimetals, every crystal of over 24 atoms, and those with Pr, Nd or a noble gas.", "properties": {"valence offset": {"bar": "missed, with a mean error in a change of 0.92 eV, against a bar of 0.35 and 1.76 for predicting no change", "least_change_taken_as_resolved": "0.95 eV"}, "conduction offset": {"bar": "missed, with a mean error in a change of 0.70 eV, against a bar of 0.35 and 1.42 for predicting no change", "least_change_taken_as_resolved": "0.95 eV"}}}, "known_limit": "Our DFT code often warns that a k-mesh, which is shifted off Γ, lacks the crystal's symmetry. For 107 bulk crystals with that warning, the HSE06 gaps were within 0.1 eV of VASP's. Its effect on the slabs is untested.", "warnings": ["Only those faces of Y₂O₃ that have small cells were tried, so it may have one of lower energy.", "Nothing tests how far the two crystals would react in time, or whether this interface could be grown. Other faces, endings or oxygen contents can give very different values."], "substrate": {"formula": "Y2O3", "space_group": "Ia-3", "lattice_lengths_A": [10.585, 10.585, 10.585], "face": "(110)", "cells_in_the_ending": 1, "outer_planes_before_relaxing": "YO₃, Y₃O₂ at 0.4 Å, O at 0.6 Å, Y₃O₃ at 2.1 Å", "on_the_relaxed_bare_face": "each element's outermost atom lies at a depth of 0.0 Å for O and 0.2 Å for Y", "hse06_gap_eV": 5.68, "r2scan_rvv10_gap_without_spin_orbit_coupling_eV": 4.61, "spin_orbit_coupling_included": true, "bare_ionisation_energy_eV": 6.09, "bare_electron_affinity_eV": 0.41}, "film": {"formula": "BN", "space_group": "F-43m", "lattice_lengths_A": [3.611, 3.611, 3.611], "face": "(110)", "cells_in_the_ending": 1, "outer_planes_before_relaxing": "BN, BN at 1.3 Å, BN at 2.6 Å", "on_the_relaxed_bare_face": "each element's outermost atom lies at a depth of 0.0 Å for N and 0.2 Å for B", "note": "The lattice lengths are the unstrained crystal's, and the bare levels the strained film's.", "hse06_gap_eV": 5.79, "r2scan_rvv10_gap_without_spin_orbit_coupling_eV": 4.96, "spin_orbit_coupling_included": false, "bare_ionisation_energy_eV": 8.09, "bare_electron_affinity_eV": 2.3}, "fit": "8 cells of BN(110) on 1 of Y₂O₃(110), with [1-1-2] along [1-1-1], in 79.2 Å² and 276 atoms; the film is strained by +3.6% and +3.6% in the plane and −0.6% along its normal", "values": {"valence_offset_eV": 1.14, "conduction_offset_eV": 1.25, "work_of_separation_J_per_m2": 1.88, "shortest_distance_across_A": 1.47, "interface_dipole_eV": 3.14, "alignment": "staggered (type II), with the lower conduction edge in Y₂O₃ and the higher valence edge in BN"}, "standard_errors": {}, "definitions": {"valence_offset_eV": "The film's valence edge less the substrate's.", "conduction_offset_eV": "The film's conduction edge less the substrate's.", "work_of_separation_J_per_m2": "The energy to part the interface into two relaxed slabs, with the film still strained.", "shortest_distance_across_A": "The shortest distance between an atom of the substrate and one of the film.", "interface_dipole_eV": "How far joining raises the film's levels against the substrate's, from where a common vacuum level puts them."}, "search": ["the learned potential PET-MAD, with D3's dispersion, relaxed 32 placings of 2 pairs of endings, and has a work of separation of 1.94 J/m² for this one", "Y₂O₃ ends, before relaxing and in one cell of its face, in YO₃, Y₃O₂ at 0.4 Å, O at 0.6 Å, Y₃O₃ at 2.1 Å", "BN ends, before relaxing and in one cell of its face, in BN, BN at 1.3 Å, BN at 2.6 Å"], "other_endings": ["in the same DFT with Y₂O₃ ending in Y₃O₃, YO₃ at 0.4 Å, YO₃ at 1.9 Å, Y₃O₂ at 2.2 Å, which ranks 0.08 J/m² behind: valence offset +1.11 eV, conduction offset +1.23 eV, dipole +3.28 eV and work of separation 1.80 J/m², with a bare ionisation energy of 5.93 eV for Y₂O₃ and B–O nearest across (its joined cell's furthest atom, of O, moved 0.48 Å)"], "bonding": "shortest distance across 1.47 Å (B–O, the film's atom first); contacts within 1.17 times their covalent radii and 0.7 Å of both atoms' shortest: B–O 3.8 per nm² at 1.47–1.53 Å, N–Y 5.0 per nm² at 2.26–2.29 Å, B–Y 3.8 per nm² at 2.88–2.97 Å", "structure": {"cell_A": [[9.167, 0.0, 0.0], [-3.056, 8.643, 0.0], [0.0, 0.0, 44.8]], "symbols": "Y O O O Y Y O O O Y O Y O O Y Y O O Y O Y O O O Y Y O O O Y O Y O O Y Y O O Y O Y O O O Y Y O O O Y O Y O O Y Y O O Y O Y O O O Y Y O O O Y O Y O O Y Y O O Y O Y O O O Y Y O O O Y O Y O O Y Y O O Y O B N B N B N B N B N B N B N B N B N B N B N B N B N B N B N B N B N B N B N B N B N B N B N B N B N B N B N B N B N B N B N B N B N B N B N B N B N B N B N B N B N B N B N B N B N B N B N B N B N B N B N B N B N B N B N B N B N B N B N B N B N B N B N B N B N B N B N B N B N B N B N B N B N B N B N B N B N B N B N B N B N B N B N B N B N B N B N B N", "substrate_atoms": 100, "positions_from_the_learned_potential_A": [[1.74, 5.12, 6.69], [5.42, 8.01, 6.65], [5.15, 0.82, 6.64], [3.93, 5.14, 6.73], [4.38, 2.93, 6.89], [-1.75, 7.26, 6.9], [6.49, 3.27, 7.03], [2.05, 3.07, 6.97], [-0.43, 5.52, 6.85], [7.31, 1.18, 7.06], [-0.76, 8.55, 8.26], [4.39, 6.61, 8.26], [2.04, 6.4, 8.4], [-0.49, 2.27, 8.55], [-1.5, 4.28, 8.52], [1.5, 8.62, 8.58], [6.6, 6.33, 8.67], [4.02, 2.17, 8.91], [1.69, 2.01, 8.87], [6.79, 0.09, 8.92], [-1.33, 7.4, 10.28], [6.59, 3.25, 10.33], [4.07, 5.61, 10.31], [-0.47, 5.26, 10.41], [1.73, 5.68, 10.51], [7.82, 1.37, 10.49], [2.05, 3.47, 10.58], [0.84, 7.84, 10.65], [0.85, 0.79, 10.67], [4.4, 3.39, 10.73], [3.92, 8.64, 12.04], [7.44, 4.46, 12.12], [-2.33, 6.71, 12.12], [3.78, 1.84, 12.28], [4.58, 6.48, 12.36], [1.53, 2.16, 12.36], [-0.73, 2.48, 12.44], [2.33, 6.25, 12.6], [1.73, 8.5, 12.6], [5.25, 4.33, 12.68], [7.84, 0.94, 13.99], [2.19, 3.52, 14.07], [-0.86, 5.12, 14.08], [0.99, 0.85, 14.15], [-1.73, 7.28, 14.23], [4.38, 2.96, 14.23], [0.47, 7.7, 14.31], [5.12, 7.38, 14.39], [5.64, 1.08, 14.4], [1.33, 5.54, 14.48], [5.38, 4.23, 15.78], [1.33, 2.3, 15.86], [8.17, 2.12, 15.87], [2.58, 6.62, 16.02], [4.58, 0.0, 16.1], [-1.53, 4.32, 16.1], [3.53, 2.02, 16.18], [-2.06, 6.52, 16.34], [4.78, 6.34, 16.35], [0.73, 4.41, 16.42], [4.78, 3.1, 17.73], [0.47, 7.56, 17.81], [0.99, 1.27, 17.82], [5.64, 0.94, 17.89], [7.84, 1.36, 17.97], [1.73, 5.68, 17.97], [5.12, 7.79, 18.06], [6.97, 3.52, 18.13], [3.92, 5.13, 18.14], [-1.73, 7.7, 18.22], [0.84, 4.32, 19.52], [4.39, 0.15, 19.61], [3.81, 2.39, 19.64], [6.84, 6.17, 19.77], [1.54, 2.16, 19.81], [4.6, 6.47, 19.84], [2.35, 6.82, 19.93], [8.42, 1.91, 20.11], [-1.33, 4.18, 20.05], [-0.87, 8.64, 20.14], [1.77, 5.27, 21.48], [5.27, 7.82, 21.67], [5.26, 0.84, 21.62], [4.12, 5.15, 21.62], [4.37, 2.96, 21.79], [-1.7, 7.3, 21.73], [6.55, 3.43, 21.81], [2.1, 3.07, 21.82], [-0.46, 5.44, 21.88], [7.44, 1.23, 22.03], [2.4, 0.01, 23.0], [4.42, 6.6, 23.34], [2.22, 6.49, 23.19], [-0.47, 2.44, 23.31], [-1.48, 4.3, 23.43], [1.47, 8.45, 23.46], [6.68, 6.42, 24.03], [3.81, 2.3, 24.05], [1.62, 1.88, 23.57], [6.79, 0.12, 24.07], [4.36, 8.41, 37.96], [4.13, 6.95, 38.16], [4.97, 6.36, 37.0], [6.47, 6.92, 36.99], [-1.9, 6.36, 35.65], [4.2, 6.9, 35.66], [4.96, 6.36, 34.41], [6.49, 6.9, 34.41], [4.2, 8.52, 33.14], [4.2, 6.9, 33.14], [4.96, 6.36, 31.87], [6.49, 6.9, 31.87], [-1.91, 6.36, 30.6], [4.2, 6.9, 30.6], [4.96, 6.36, 29.33], [6.49, 6.9, 29.33], [-1.92, 6.38, 28.04], [4.2, 6.9, 28.08], [4.97, 6.38, 26.77], [6.46, 6.92, 26.74], [-1.9, 6.32, 25.41], [4.13, 6.89, 25.6], [5.89, 4.08, 37.96], [5.66, 2.63, 38.16], [6.5, 2.04, 37.0], [8.0, 2.6, 36.99], [-0.38, 2.03, 35.65], [5.73, 2.58, 35.66], [6.49, 2.04, 34.41], [8.02, 2.58, 34.41], [5.73, 4.2, 33.14], [5.73, 2.58, 33.14], [6.49, 2.04, 31.87], [8.02, 2.58, 31.87], [-0.38, 2.04, 30.6], [5.73, 2.58, 30.6], [6.49, 2.04, 29.33], [8.02, 2.58, 29.33], [-0.38, 2.03, 28.1], [5.73, 2.58, 28.07], [6.49, 2.02, 26.75], [8.01, 2.58, 26.79], [-0.24, 1.93, 25.8], [5.73, 2.63, 25.56], [2.83, 6.25, 37.96], [2.6, 4.79, 38.16], [3.44, 4.2, 37.0], [4.94, 4.76, 36.99], [5.73, 4.2, 35.65], [2.68, 4.74, 35.66], [3.44, 4.2, 34.41], [4.97, 4.74, 34.41], [2.67, 6.36, 33.14], [2.67, 4.74, 33.14], [3.44, 4.2, 31.87], [4.97, 4.74, 31.87], [5.73, 4.2, 30.6], [2.67, 4.74, 30.6], [3.44, 4.2, 29.33], [4.97, 4.74, 29.33], [5.73, 4.19, 28.1], [2.68, 4.74, 28.09], [3.45, 4.17, 26.78], [4.95, 4.74, 26.78], [5.9, 4.05, 25.82], [2.59, 4.78, 25.6], [-0.22, 8.41, 37.96], [-0.45, 6.95, 38.16], [0.39, 6.36, 37.0], [1.88, 6.92, 36.99], [2.68, 6.36, 35.65], [-0.38, 6.9, 35.66], [0.38, 6.36, 34.41], [1.91, 6.9, 34.41], [-0.38, 8.52, 33.14], [-0.38, 6.9, 33.14], [0.38, 6.36, 31.87], [1.91, 6.9, 31.87], [2.67, 6.36, 30.6], [-0.38, 6.9, 30.6], [0.38, 6.36, 29.33], [1.91, 6.9, 29.33], [2.68, 6.36, 28.1], [-0.39, 6.9, 28.07], [0.35, 6.36, 26.76], [1.88, 6.9, 26.78], [2.81, 6.23, 25.81], [-0.43, 6.94, 25.55], [4.36, 1.92, 37.96], [4.13, 0.47, 38.16], [1.91, 8.52, 37.0], [6.47, 0.43, 36.99], [4.21, 8.52, 35.65], [4.2, 0.41, 35.66], [1.91, 8.52, 34.41], [6.49, 0.42, 34.41], [4.2, 2.04, 33.14], [4.2, 0.42, 33.14], [1.91, 8.52, 31.87], [6.49, 0.42, 31.87], [4.2, 8.52, 30.6], [4.2, 0.42, 30.6], [1.91, 8.52, 29.33], [6.49, 0.42, 29.33], [4.2, 8.53, 28.04], [4.21, 0.41, 28.08], [1.92, 8.53, 26.78], [6.47, 0.43, 26.75], [4.25, 8.54, 25.42], [4.15, 0.41, 25.61], [1.31, 4.08, 37.96], [1.08, 2.63, 38.16], [1.91, 2.04, 37.0], [3.41, 2.6, 36.99], [4.21, 2.03, 35.65], [1.15, 2.58, 35.66], [1.91, 2.04, 34.41], [3.44, 2.58, 34.41], [1.14, 4.2, 33.14], [1.15, 2.58, 33.14], [1.91, 2.04, 31.87], [3.44, 2.58, 31.87], [4.2, 2.04, 30.6], [1.15, 2.58, 30.6], [1.91, 2.04, 29.33], [3.44, 2.58, 29.33], [4.2, 2.04, 28.04], [1.16, 2.57, 28.09], [1.95, 2.04, 26.81], [3.43, 2.59, 26.76], [4.29, 2.02, 25.4], [1.09, 2.65, 25.64], [-1.75, 6.25, 37.96], [7.19, 4.79, 38.16], [-1.14, 4.2, 37.0], [0.36, 4.76, 36.99], [1.15, 4.2, 35.65], [7.26, 4.74, 35.66], [-1.15, 4.2, 34.41], [0.38, 4.74, 34.41], [-1.91, 6.36, 33.14], [7.26, 4.74, 33.14], [-1.15, 4.2, 31.87], [0.38, 4.74, 31.87], [1.14, 4.2, 30.6], [7.26, 4.74, 30.6], [-1.15, 4.2, 29.33], [0.38, 4.74, 29.33], [1.15, 4.19, 28.11], [7.26, 4.74, 28.09], [-1.15, 4.19, 26.81], [0.34, 4.76, 26.79], [1.31, 4.11, 25.86], [7.22, 4.72, 25.64], [-0.22, 1.92, 37.96], [8.72, 0.47, 38.16], [-2.67, 8.52, 37.0], [1.88, 0.43, 36.99], [-0.38, 8.52, 35.65], [8.79, 0.41, 35.66], [-2.67, 8.52, 34.41], [1.91, 0.42, 34.41], [-0.38, 2.04, 33.14], [8.79, 0.42, 33.14], [-2.67, 8.52, 31.87], [1.91, 0.42, 31.87], [-0.38, 8.52, 30.6], [8.79, 0.42, 30.6], [-2.67, 8.52, 29.33], [1.91, 0.42, 29.33], [-0.37, 8.51, 28.09], [8.79, 0.41, 28.07], [-2.68, 8.52, 26.74], [1.9, 0.43, 26.77], [-0.22, 8.37, 25.8], [8.78, 0.5, 25.57]], "relaxed_positions_A": [[1.74, 5.12, 6.69], [5.42, 8.01, 6.65], [5.15, 0.82, 6.64], [3.93, 5.14, 6.73], [4.38, 2.93, 6.89], [-1.75, 7.26, 6.9], [6.49, 3.27, 7.03], [2.05, 3.07, 6.97], [-0.43, 5.52, 6.85], [7.31, 1.18, 7.06], [-0.76, 8.55, 8.26], [4.39, 6.61, 8.26], [2.04, 6.4, 8.4], [-0.49, 2.27, 8.55], [-1.5, 4.28, 8.52], [1.5, 8.62, 8.58], [6.6, 6.33, 8.67], [4.02, 2.17, 8.91], [1.69, 2.01, 8.87], [6.79, 0.09, 8.92], [-1.33, 7.4, 10.28], [6.59, 3.25, 10.33], [4.07, 5.61, 10.31], [-0.47, 5.26, 10.41], [1.73, 5.68, 10.51], [7.82, 1.37, 10.49], [2.05, 3.47, 10.58], [0.84, 7.84, 10.65], [0.85, 0.79, 10.67], [4.4, 3.39, 10.73], [3.92, 8.64, 12.04], [7.44, 4.46, 12.12], [-2.33, 6.71, 12.12], [3.78, 1.84, 12.28], [4.58, 6.48, 12.36], [1.53, 2.16, 12.36], [-0.73, 2.48, 12.44], [2.33, 6.25, 12.6], [1.73, 8.5, 12.6], [5.25, 4.33, 12.68], [7.84, 0.94, 13.99], [2.19, 3.52, 14.07], [-0.86, 5.12, 14.08], [0.99, 0.85, 14.15], [-1.73, 7.28, 14.23], [4.38, 2.96, 14.23], [0.47, 7.7, 14.31], [5.12, 7.38, 14.39], [5.64, 1.08, 14.4], [1.33, 5.54, 14.48], [5.38, 4.23, 15.78], [1.33, 2.3, 15.86], [8.17, 2.12, 15.87], [2.58, 6.62, 16.02], [4.58, 0.0, 16.1], [-1.53, 4.32, 16.1], [3.53, 2.02, 16.18], [-2.06, 6.52, 16.34], [4.78, 6.34, 16.35], [0.73, 4.41, 16.42], [4.78, 3.1, 17.73], [0.47, 7.56, 17.81], [0.99, 1.27, 17.82], [5.64, 0.94, 17.89], [7.84, 1.36, 17.97], [1.73, 5.68, 17.97], [5.12, 7.79, 18.06], [6.97, 3.52, 18.13], [3.92, 5.13, 18.14], [-1.73, 7.7, 18.22], [0.85, 4.31, 19.51], [4.39, 0.15, 19.61], [3.8, 2.39, 19.63], [6.84, 6.16, 19.77], [1.53, 2.16, 19.82], [4.6, 6.48, 19.84], [2.35, 6.81, 19.92], [8.42, 1.91, 20.1], [-1.33, 4.17, 20.06], [-0.87, 8.63, 20.13], [1.78, 5.27, 21.47], [5.27, 7.83, 21.64], [5.26, 0.84, 21.6], [4.12, 5.14, 21.6], [4.36, 2.95, 21.8], [-1.7, 7.3, 21.75], [6.55, 3.42, 21.8], [2.1, 3.07, 21.82], [-0.46, 5.43, 21.86], [7.43, 1.23, 22.04], [2.42, 0.03, 22.96], [4.43, 6.61, 23.33], [2.23, 6.51, 23.17], [-0.45, 2.46, 23.28], [-1.47, 4.3, 23.43], [1.48, 8.46, 23.46], [6.68, 6.43, 24.0], [3.82, 2.31, 24.04], [1.63, 1.88, 23.57], [6.79, 0.13, 24.05], [4.37, 8.43, 37.95], [4.14, 6.97, 38.15], [4.97, 6.38, 36.98], [6.47, 6.94, 36.97], [-1.9, 6.38, 35.64], [4.21, 6.92, 35.65], [4.97, 6.38, 34.4], [6.5, 6.92, 34.4], [4.2, 8.54, 33.13], [4.21, 6.92, 33.13], [4.97, 6.38, 31.86], [6.5, 6.92, 31.86], [-1.91, 6.38, 30.59], [4.21, 6.92, 30.59], [4.97, 6.38, 29.32], [6.5, 6.92, 29.32], [-1.92, 6.39, 28.03], [4.21, 6.92, 28.06], [4.97, 6.39, 26.75], [6.47, 6.94, 26.72], [-1.89, 6.33, 25.41], [4.13, 6.9, 25.59], [5.89, 4.11, 37.95], [5.66, 2.65, 38.15], [6.5, 2.06, 36.98], [8.0, 2.62, 36.97], [-0.37, 2.05, 35.64], [5.74, 2.6, 35.65], [6.5, 2.06, 34.4], [8.03, 2.6, 34.4], [5.73, 4.22, 33.13], [5.73, 2.6, 33.13], [6.5, 2.06, 31.86], [8.03, 2.6, 31.86], [-0.38, 2.06, 30.59], [5.73, 2.6, 30.59], [6.5, 2.06, 29.32], [8.03, 2.6, 29.32], [-0.37, 2.04, 28.08], [5.74, 2.59, 28.06], [6.5, 2.04, 26.73], [8.02, 2.61, 26.78], [-0.24, 1.95, 25.79], [5.73, 2.66, 25.54], [2.84, 6.27, 37.95], [2.61, 4.81, 38.15], [3.44, 4.22, 36.98], [4.94, 4.78, 36.97], [5.74, 4.22, 35.64], [2.68, 4.76, 35.65], [3.44, 4.22, 34.4], [4.97, 4.76, 34.4], [2.68, 6.38, 33.13], [2.68, 4.76, 33.13], [3.44, 4.22, 31.86], [4.97, 4.76, 31.86], [5.73, 4.22, 30.59], [2.68, 4.76, 30.59], [3.44, 4.22, 29.32], [4.97, 4.76, 29.32], [5.74, 4.2, 28.09], [2.69, 4.75, 28.07], [3.46, 4.18, 26.76], [4.95, 4.76, 26.76], [5.9, 4.07, 25.82], [2.6, 4.79, 25.59], [-0.22, 8.43, 37.95], [-0.45, 6.97, 38.15], [0.39, 6.38, 36.98], [1.89, 6.94, 36.97], [2.68, 6.38, 35.64], [-0.38, 6.92, 35.65], [0.38, 6.38, 34.4], [1.91, 6.92, 34.4], [-0.38, 8.54, 33.13], [-0.38, 6.92, 33.13], [0.38, 6.38, 31.86], [1.91, 6.92, 31.86], [2.68, 6.38, 30.59], [-0.38, 6.92, 30.59], [0.38, 6.38, 29.32], [1.91, 6.92, 29.32], [2.69, 6.38, 28.08], [-0.38, 6.92, 28.06], [0.36, 6.39, 26.74], [1.89, 6.93, 26.76], [2.81, 6.25, 25.8], [-0.42, 6.96, 25.52], [4.37, 1.94, 37.95], [4.14, 0.49, 38.15], [1.92, 8.54, 36.98], [6.47, 0.46, 36.97], [4.21, 8.54, 35.64], [4.21, 0.44, 35.65], [1.91, 8.54, 34.4], [6.5, 0.44, 34.4], [4.2, 2.06, 33.13], [4.21, 0.44, 33.13], [1.91, 8.54, 31.86], [6.5, 0.44, 31.86], [4.2, 8.54, 30.59], [4.21, 0.44, 30.59], [1.91, 8.54, 29.32], [6.5, 0.44, 29.32], [4.21, 8.55, 28.03], [4.22, 0.43, 28.07], [1.94, 8.55, 26.77], [6.49, 0.46, 26.73], [4.25, 8.54, 25.42], [4.15, 0.44, 25.6], [1.31, 4.11, 37.95], [1.08, 2.65, 38.15], [1.92, 2.06, 36.98], [3.42, 2.62, 36.97], [4.21, 2.05, 35.64], [1.15, 2.6, 35.65], [1.91, 2.06, 34.4], [3.44, 2.6, 34.4], [1.15, 4.22, 33.13], [1.15, 2.6, 33.13], [1.91, 2.06, 31.86], [3.44, 2.6, 31.86], [4.2, 2.06, 30.59], [1.15, 2.6, 30.59], [1.91, 2.06, 29.32], [3.44, 2.6, 29.32], [4.21, 2.06, 28.03], [1.16, 2.59, 28.08], [1.96, 2.06, 26.79], [3.44, 2.61, 26.74], [4.29, 2.05, 25.4], [1.09, 2.68, 25.64], [-1.74, 6.27, 37.95], [7.19, 4.81, 38.15], [-1.14, 4.22, 36.98], [0.36, 4.78, 36.97], [1.16, 4.22, 35.64], [7.26, 4.76, 35.65], [-1.14, 4.22, 34.4], [0.39, 4.76, 34.4], [-1.91, 6.38, 33.13], [7.26, 4.76, 33.13], [-1.14, 4.22, 31.86], [0.39, 4.76, 31.86], [1.15, 4.22, 30.59], [7.26, 4.76, 30.59], [-1.14, 4.22, 29.32], [0.39, 4.76, 29.32], [1.17, 4.21, 28.1], [7.26, 4.76, 28.07], [-1.14, 4.22, 26.79], [0.36, 4.78, 26.77], [1.31, 4.15, 25.84], [7.22, 4.75, 25.62], [-0.22, 1.94, 37.95], [8.72, 0.49, 38.15], [-2.67, 8.54, 36.98], [1.89, 0.46, 36.97], [-0.37, 8.54, 35.64], [8.79, 0.44, 35.65], [-2.67, 8.54, 34.4], [1.91, 0.44, 34.4], [-0.38, 2.06, 33.13], [8.79, 0.44, 33.13], [-2.67, 8.54, 31.86], [1.91, 0.44, 31.86], [-0.38, 8.54, 30.59], [8.79, 0.44, 30.59], [-2.67, 8.54, 29.32], [1.91, 0.44, 29.32], [-0.36, 8.53, 28.08], [8.79, 0.43, 28.06], [-2.69, 8.54, 26.72], [1.9, 0.45, 26.75], [-0.22, 8.39, 25.79], [8.79, 0.52, 25.53]], "largest_force_eV_per_A": 0.161}, "run_times": ["structure search with the learned potential PET-MAD and D3 (276 atoms): 1,481 s on 16 vCPUs (AMD EPYC).", "r²SCAN+rVV10 potentials and edges of a bulk crystal in our DFT code, 2 runs (2 to 40 atoms): 5 to 9 s each on 16 vCPUs (AMD EPYC).", "HSE06 band edges of a bulk crystal in our DFT code (40 atoms): 12 s on 60 vCPUs (AMD EPYC).", "HSE06 band edges of a bulk crystal in our DFT code (2 atoms): 6 s on 16 vCPUs (AMD EPYC).", "r²SCAN+rVV10 relaxation of a slab in our DFT code, 5 runs (100 to 276 atoms): 65 to 1,365 s each on 16 vCPUs (AMD EPYC).", "r²SCAN+rVV10 single point of a slab in our DFT code, 5 runs (100 to 276 atoms): 104 to 483 s each on 16 vCPUs (AMD EPYC, Intel Xeon)."]}